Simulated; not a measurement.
{"series": "Adsorption of CF2 on AlN(0001)", "what_changes": "how the surface is ended", "about": "These values are gathered from the members' own records, and the series may have further members that aren't given here. A pair of members is compared in the methods that have both. The methods disagree on it if two put it in opposite orders, each by more than any stated margin, and it's otherwise too close to tell if one is within that margin. Signs are counted likewise. A percentage is null where the mean size is within the margin. Agreement between methods doesn't show that they're right.", "quantities": [{"quantity": "adsorption energy, in eV", "methods_and_checks": ["Plane-wave PAW DFT, with one adsorbate in a periodic slab's cell. A learned potential proposed the poses, r²SCAN+rVV10 relaxed the best, and the other functionals took its lowest structure, which they relaxed again on metals and left as it was elsewhere, so another form may be lower in them. Each value is for the lowest structure found in which the adsorbate stays whole, counted from the clean slab and the free adsorbate, and is negative for binding. A member that reacted in every start, or in effect in its lowest structure, is missing. Reactions weren't searched for and no barrier was calculated, so a member with no remark on a lower product may be only metastable too. Members can also differ in their cell, as each one's coverage shows, and unlike surfaces in their slab's thickness and in how fully they're ended."], "members": [{"member": "AlN(0001), with three F for every four top Al atoms", "note": "1.0 per nm²; C bonded to the surface's Al at 2.14 Å, with 3 Al–F bonds of the slab opened; the search also met a lower product of a reaction, at -4.98 eV in r²SCAN+rVV10; its class is unchecked against measurements", "r²SCAN+rVV10": -1.78, "rev-vdW-DF2": -1.45, "RPBE-D3": -1.39, "HSE06-D3": -1.66, "ωB97M-V": -1.54}, {"member": "AlN(0001), with NH₂ on three in four of the top Al atoms and NH₃ on the rest", "note": "1.0 per nm²; C bonded to the surface's N at 1.53 Å, hydrogen-bonded; the search also met a lower product of a reaction, at -2.91 eV in r²SCAN+rVV10; its class is unchecked against measurements", "r²SCAN+rVV10": -0.64, "rev-vdW-DF2": -0.52, "RPBE-D3": -0.39, "HSE06-D3": -0.58, "ωB97M-V": -0.34}, {"member": "AlN(0001), with OH on three in four of the top Al atoms and H₂O on the rest", "note": "1.0 per nm²; no bond to the surface; counted from a metastable form of the clean slab; the search also met a lower product of a reaction, at -3.16 eV in r²SCAN+rVV10; its class is unchecked against measurements", "r²SCAN+rVV10": -0.43, "rev-vdW-DF2": -0.37, "RPBE-D3": -0.25, "HSE06-D3": -0.33, "ωB97M-V": -0.26}], "agreement": {"margin": 0.05, "all methods": {"on_each_member's_sign": {"agree": 3, "disagree": 0}, "on_each_pair's_order": {"agree": 3, "disagree": 0}}, "rev-vdW-DF2 against r²SCAN+rVV10": {"on_each_member's_sign": {"agree": 3, "disagree": 0}, "on_each_pair's_order": {"agree": 3, "disagree": 0}, "mean_difference": 0.17, "mean_absolute_difference_as_percent_of_the_mean_size": 17.9, "mean_absolute_difference_in_changes_between_members_as_percent_of_their_mean_size": 20.0}, "RPBE-D3 against r²SCAN+rVV10": {"on_each_member's_sign": {"agree": 3, "disagree": 0}, "on_each_pair's_order": {"agree": 3, "disagree": 0}, "mean_difference": 0.273, "mean_absolute_difference_as_percent_of_the_mean_size": 28.8, "mean_absolute_difference_in_changes_between_members_as_percent_of_their_mean_size": 15.6}, "HSE06-D3 against r²SCAN+rVV10": {"on_each_member's_sign": {"agree": 3, "disagree": 0}, "on_each_pair's_order": {"agree": 3, "disagree": 0}, "mean_difference": 0.0933, "mean_absolute_difference_as_percent_of_the_mean_size": 9.8, "mean_absolute_difference_in_changes_between_members_as_percent_of_their_mean_size": 4.4}, "ωB97M-V against r²SCAN+rVV10": {"on_each_member's_sign": {"agree": 3, "disagree": 0}, "on_each_pair's_order": {"agree": 3, "disagree": 0}, "mean_difference": 0.237, "mean_absolute_difference_as_percent_of_the_mean_size": 24.9, "mean_absolute_difference_in_changes_between_members_as_percent_of_their_mean_size": 9.6}}}]}